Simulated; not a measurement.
{"series": "Thermal ALD on NiAl(110) from Ni(EtCp)2", "what_changes": "the co-reactant", "about": "These values are gathered from the members' own records, and the series may have further members that aren't given here. A pair of members is compared in the methods that have both. The methods disagree on it if two put it in opposite orders, each by more than any stated margin, and it's otherwise too close to tell if one is within that margin. Signs are counted likewise. A percentage is null where the mean size is within the margin. Agreement between methods doesn't show that they're right.", "quantities": [{"quantity": "the lowest temperature at which the film grows, limited or not, in K", "methods_and_checks": ["Our own mean-field simulations of thermal ALD on one face of the film, every 25 °C from 50 to 650 °C, with rate constants from plane-wave DFT: rev-vdW-DF2's structures and vibrations, and each functional's single points. Doses are 10 Pa of the precursor for 2 s and 100 Pa of each co-reactant for 10 s. optB88-vdW is close kin to rev-vdW-DF2, and RPBE has no dispersion, which can give a molecule a false barrier to landing. The model has only the film's own surface and buries free carbon only where a quantity says so, so it can miss the decomposition that ends a real window. It assumes that by-products never return, so that an uphill cycle can run, that a dose of Si or B limits itself, and that just one layer of a compound film can react in a cycle, and mixes freely. It also assumes that H and a co-reactant's own species don't crowd the precursor's, though in DFT's layers they do. Many windows rest on that, so a note gives rev-vdW-DF2's value with shared crowding where it differs. Each cycle has its own list of steps, whose choice can change a carbon-bearing precursor's growth hundreds of times, and decide whether there is any. A full layer can jam, since a step's products need their whole size in it, which can give a false lack of growth. Growth can be very sensitive to those sizes: making one residue 7% smaller cut one cycle's a hundredfold, and giving fragments that differ only in H their own sizes, in place of one, moved some onsets by over 200 K, in several functionals alike. Growth counts as the film's where it's near its composition, the precursor doesn't go on depositing with its residues, and no one foreign solid stays favoured, with over one atom a nm² of its foreign elements on the face, through all the doses (in unlimited growth, the precursor's) of the last cycle, or of most of the last ones where they swing. One usually is after some dose, so a real film may be impure. Growth doesn't count as self-limited where a longer dose of the precursor, or of a co-reactant with Al or Zn, was found to raise the deposit steeply, to several layers. All four functionals put every checked deposition from a halide, a carbonyl or RuO4 too far uphill, by about half of its enthalpy's mean size, so a lack of growth, or etching, may be false even where they agree. This model missed our pass mark against published processes (70% of each outcome right, and temperatures within 50 K, better than guessing their median and 75% in order). So did an earlier version, whose cases guided its changes. It ran at its own doses, on flat faces, and is fitted to no case, but wasn't built blind to any. Growth counted, self-limited or not, at any temperature that the paper tried, unless one foreign solid stayed favoured. The figures are rev-vdW-DF2's. Its new cases are too few for a pass. Of 6 processes that grew the metal, it grew it in 3, but all of those are just old cases with one more dose. In 6 that grew an oxide or a nitride, it grew no metal, but nothing else either. For 7 precursors, its temperatures of decomposition were a mean 219 K from the published ones (42% of the absolute temperature; +162 K with its sign), or 120 K (23%; +40 K) if their carbon can become graphite, against 85 K for guessing their median. Many of the published ones are only upper bounds, and one is disputed. On the old cases, which are no test of the changes, it grew the metal in 19 of the 24 that did (RPBE in 4, and rev-vdW-DF2 in 2 if every adsorbate crowds every other), and wrongly in 3 of the 11 that didn't. It was off by 78 K (16%; +58 K) in 18 lowest reported temperatures of growth, against 47 K for guessing, and by 267 K (50%; +255 K) in 8 of decomposition, or 126 K (24%; +37 K) with graphite, against 86 K. Temperatures outside 50 to 650 °C count as those ends, and without graphite 9 of the 15 precursors didn't decompose below 650 °C. Most of the processes that grew the metal burn the ligands of Ru, Rh or Ir, and none confirms the model's growth from a chloride, or of a silicide or an aluminide. The model also missed our pass mark on published processes for Co, Cu, Ni, Pt, W and four nitrides, with no silicide or aluminide among them. They were listed beforehand, but the model was then changed after runs on closely related cycles, and a few weren't calculated. In rev-vdW-DF2 it grew the metal in 13 of 15 that did (7 if every adsorbate crowds every other, and 4 in RPBE), though two of those were only a Cu precursor's own decomposition. The count stayed at 13 until more of nitrogen's steps were added, which made it 14, but that came after these results had been seen, so the gain is no test. It grew the metal in just 2 of 12 more that had been set aside as poorer tests. It grew a conducting nitride in 2 of 10 that did, and only from 450 °C. Of 28 that gave an oxide, another nitride or nothing, it wrongly grew the conductor in 11 (4 with that crowding), and nothing in 14. With O₂ or O₃ as the only co-reactant, all 12 processes of Co, Cu, Ni and W really gave oxides, but it gave the metal in 7. It was off by a mean 122 K (23% of the absolute temperature; +89 K with its sign) in 11 lowest reported temperatures of growth, most of all on the nitrides, against 79 K for guessing their median. In 11 temperatures of decomposition, many only bounds and none on Cu or Ni, it was off by 264 K (51%; +264 K), or 135 K (26%; +84 K) with graphite, against 66 K. Those figures count as 650 °C the 2 that didn't grow below that, and the 7 that didn't decompose (1 with graphite)."], "members": [{"member": "Al(C2H5)3", "note": "None up to 923 K in rev-vdW-DF2, r²SCAN+rVV10, optB88-vdW and RPBE. Any metal from the precursor by itself grows at this compound face's rates, though it would soon cover the face, so such growth may be false. The precursor's carbon has no sink in the model's main runs, so any that stays shuts the face, and limits the growth by assumption. A lack of deposition by the precursor alone, or a window's upper end, is therefore no sign that it's stable. In the other limit, if its carbon can also become graphite with no barrier, which may be too easy, the precursor alone first goes on depositing at 225 °C in rev-vdW-DF2. Only bare C atoms and chains become graphite, so any other fragments can jam the face, and delay that by over 100 K."}, {"member": "Al(CH3)2Cl and then H2", "note": "None up to 923 K in rev-vdW-DF2, r²SCAN+rVV10, optB88-vdW and RPBE. Any metal from the precursor by itself grows at this compound face's rates, though it would soon cover the face, so such growth may be false. The precursor's carbon has no sink in the model's main runs, so any that stays shuts the face, and limits the growth by assumption. A lack of deposition by the precursor alone, or a window's upper end, is therefore no sign that it's stable. In the other limit, if its carbon can also become graphite with no barrier, which may be too easy, the precursor alone first goes on depositing at 225 °C in rev-vdW-DF2. Only bare C atoms and chains become graphite, so any other fragments can jam the face, and delay that by over 100 K. "}, {"member": "Al(CH3)3", "note": "None up to 923 K in rev-vdW-DF2, r²SCAN+rVV10, optB88-vdW and RPBE. Any metal from the precursor by itself grows at this compound face's rates, though it would soon cover the face, so such growth may be false. The precursor's carbon has no sink in the model's main runs, so any that stays shuts the face, and limits the growth by assumption. A lack of deposition by the precursor alone, or a window's upper end, is therefore no sign that it's stable. In the other limit, if its carbon can also become graphite with no barrier, which may be too easy, the precursor alone first goes on depositing at 225 °C in rev-vdW-DF2. Only bare C atoms and chains become graphite, so any other fragments can jam the face, and delay that by over 100 K."}, {"member": "Al(CH3)3 and then H2", "note": "None up to 923 K in rev-vdW-DF2, r²SCAN+rVV10, optB88-vdW and RPBE. The cycles already deposit from 523 K in optB88-vdW (solid C), and only the favouring of that solid keeps this from counting. How much of it would form wasn't calculated. Any metal from the precursor by itself grows at this compound face's rates, though it would soon cover the face, so such growth may be false. The precursor's carbon has no sink in the model's main runs, so any that stays shuts the face, and limits the growth by assumption. A lack of deposition by the precursor alone, or a window's upper end, is therefore no sign that it's stable. In the other limit, if its carbon can also become graphite with no barrier, which may be too easy, the precursor alone first goes on depositing at 225 °C in rev-vdW-DF2. Only bare C atoms and chains become graphite, so any other fragments can jam the face, and delay that by over 100 K. "}, {"member": "Al(CH3CH(CH2)CH3)3", "note": "None up to 923 K in rev-vdW-DF2, r²SCAN+rVV10, optB88-vdW and RPBE. The cycles already deposit from 498 K in optB88-vdW (solid C), and only the favouring of that solid keeps this from counting. How much of it would form wasn't calculated. Any metal from the precursor by itself grows at this compound face's rates, though it would soon cover the face, so such growth may be false. The precursor's carbon has no sink in the model's main runs, so any that stays shuts the face, and limits the growth by assumption. A lack of deposition by the precursor alone, or a window's upper end, is therefore no sign that it's stable. In the other limit, if its carbon can also become graphite with no barrier, which may be too easy, the precursor alone first goes on depositing at 225 °C in rev-vdW-DF2. Only bare C atoms and chains become graphite, so any other fragments can jam the face, and delay that by over 100 K."}, {"member": "Al(N(CH3)2)3 and then H2", "note": "None up to 923 K in rev-vdW-DF2, r²SCAN+rVV10, optB88-vdW and RPBE. Any metal from the precursor by itself grows at this compound face's rates, though it would soon cover the face, so such growth may be false. The precursor's carbon has no sink in the model's main runs, so any that stays shuts the face, and limits the growth by assumption. A lack of deposition by the precursor alone, or a window's upper end, is therefore no sign that it's stable. In the other limit, if its carbon can also become graphite with no barrier, which may be too easy, the precursor alone first goes on depositing at 225 °C in rev-vdW-DF2. Only bare C atoms and chains become graphite, so any other fragments can jam the face, and delay that by over 100 K. At 350 °C in rev-vdW-DF2 the cycles don't settle, but swing, and their mean is given. Such swings need the model's uniform layer, and may not be real."}, {"member": "AlCl3 and then H2", "note": "None up to 923 K in rev-vdW-DF2, optB88-vdW and RPBE. Any metal from the precursor by itself grows at this compound face's rates, though it would soon cover the face, so such growth may be false. The precursor's carbon has no sink in the model's main runs, so any that stays shuts the face, and limits the growth by assumption. A lack of deposition by the precursor alone, or a window's upper end, is therefore no sign that it's stable. In the other limit, if its carbon can also become graphite with no barrier, which may be too easy, the precursor alone first goes on depositing at 225 °C in rev-vdW-DF2. Only bare C atoms and chains become graphite, so any other fragments can jam the face, and delay that by over 100 K. Growth counts as self-limited at 375 °C in rev-vdW-DF2, though it's unlimited at a lower temperature. Only thresholds tell the two apart, so it may still rise in step with the dose.", "r²SCAN+rVV10": 548.0}, {"member": "AlH(CH3)2", "note": "None up to 923 K in rev-vdW-DF2, r²SCAN+rVV10, optB88-vdW and RPBE. Any metal from the precursor by itself grows at this compound face's rates, though it would soon cover the face, so such growth may be false. The precursor's carbon has no sink in the model's main runs, so any that stays shuts the face, and limits the growth by assumption. A lack of deposition by the precursor alone, or a window's upper end, is therefore no sign that it's stable. In the other limit, if its carbon can also become graphite with no barrier, which may be too easy, the precursor alone first goes on depositing at 225 °C in rev-vdW-DF2. Only bare C atoms and chains become graphite, so any other fragments can jam the face, and delay that by over 100 K. Near or below the simulated amounts of Al(CH3)*, DFT's layers rebuild the face or react, so their saturation is unsure, and a real face may go on reacting."}, {"member": "AlH3(N(CH3)3)", "note": "None up to 923 K in rev-vdW-DF2, r²SCAN+rVV10, optB88-vdW and RPBE. Any metal from the precursor by itself grows at this compound face's rates, though it would soon cover the face, so such growth may be false. The precursor's carbon has no sink in the model's main runs, so any that stays shuts the face, and limits the growth by assumption. A lack of deposition by the precursor alone, or a window's upper end, is therefore no sign that it's stable. In the other limit, if its carbon can also become graphite with no barrier, which may be too easy, the precursor alone first goes on depositing at 225 °C in rev-vdW-DF2. Only bare C atoms and chains become graphite, so any other fragments can jam the face, and delay that by over 100 K. In rev-vdW-DF2 at 300 to 400 °C a dose converts or removes nearly all of the main solid in the one layer within reach, so with a deeper reach it might go on."}, {"member": "AlI3 and then H2", "note": "None up to 923 K in rev-vdW-DF2, optB88-vdW and RPBE. With shared crowding, 573 K. The cycles already deposit from 598 K in r²SCAN+rVV10 (solid C), and only the favouring of that solid keeps this from counting. How much of it would form wasn't calculated. Any metal from the precursor by itself grows at this compound face's rates, though it would soon cover the face, so such growth may be false. The precursor's carbon has no sink in the model's main runs, so any that stays shuts the face, and limits the growth by assumption. A lack of deposition by the precursor alone, or a window's upper end, is therefore no sign that it's stable. In the other limit, if its carbon can also become graphite with no barrier, which may be too easy, the precursor alone first goes on depositing at 225 °C in rev-vdW-DF2. Only bare C atoms and chains become graphite, so any other fragments can jam the face, and delay that by over 100 K. Growth counts as self-limited at 375 °C in rev-vdW-DF2, though it's unlimited at a lower temperature. Only thresholds tell the two apart, so it may still rise in step with the dose. In rev-vdW-DF2 at 325 to 400 °C a dose converts or removes nearly all of the main solid in the one layer within reach, so with a deeper reach it might go on.", "r²SCAN+rVV10": 673.0}]}, {"quantity": "the width of the film's window of self-limited growth up to 400 °C, in K (25 for each temperature in it)", "methods_and_checks": ["Our own mean-field simulations of thermal ALD on one face of the film, every 25 °C from 50 to 650 °C, with rate constants from plane-wave DFT: rev-vdW-DF2's structures and vibrations, and each functional's single points. Doses are 10 Pa of the precursor for 2 s and 100 Pa of each co-reactant for 10 s. optB88-vdW is close kin to rev-vdW-DF2, and RPBE has no dispersion, which can give a molecule a false barrier to landing. The model has only the film's own surface and buries free carbon only where a quantity says so, so it can miss the decomposition that ends a real window. It assumes that by-products never return, so that an uphill cycle can run, that a dose of Si or B limits itself, and that just one layer of a compound film can react in a cycle, and mixes freely. It also assumes that H and a co-reactant's own species don't crowd the precursor's, though in DFT's layers they do. Many windows rest on that, so a note gives rev-vdW-DF2's value with shared crowding where it differs. Each cycle has its own list of steps, whose choice can change a carbon-bearing precursor's growth hundreds of times, and decide whether there is any. A full layer can jam, since a step's products need their whole size in it, which can give a false lack of growth. Growth can be very sensitive to those sizes: making one residue 7% smaller cut one cycle's a hundredfold, and giving fragments that differ only in H their own sizes, in place of one, moved some onsets by over 200 K, in several functionals alike. Growth counts as the film's where it's near its composition, the precursor doesn't go on depositing with its residues, and no one foreign solid stays favoured, with over one atom a nm² of its foreign elements on the face, through all the doses (in unlimited growth, the precursor's) of the last cycle, or of most of the last ones where they swing. One usually is after some dose, so a real film may be impure. Growth doesn't count as self-limited where a longer dose of the precursor, or of a co-reactant with Al or Zn, was found to raise the deposit steeply, to several layers. All four functionals put every checked deposition from a halide, a carbonyl or RuO4 too far uphill, by about half of its enthalpy's mean size, so a lack of growth, or etching, may be false even where they agree. This model missed our pass mark against published processes (70% of each outcome right, and temperatures within 50 K, better than guessing their median and 75% in order). So did an earlier version, whose cases guided its changes. It ran at its own doses, on flat faces, and is fitted to no case, but wasn't built blind to any. Growth counted, self-limited or not, at any temperature that the paper tried, unless one foreign solid stayed favoured. The figures are rev-vdW-DF2's. Its new cases are too few for a pass. Of 6 processes that grew the metal, it grew it in 3, but all of those are just old cases with one more dose. In 6 that grew an oxide or a nitride, it grew no metal, but nothing else either. For 7 precursors, its temperatures of decomposition were a mean 219 K from the published ones (42% of the absolute temperature; +162 K with its sign), or 120 K (23%; +40 K) if their carbon can become graphite, against 85 K for guessing their median. Many of the published ones are only upper bounds, and one is disputed. On the old cases, which are no test of the changes, it grew the metal in 19 of the 24 that did (RPBE in 4, and rev-vdW-DF2 in 2 if every adsorbate crowds every other), and wrongly in 3 of the 11 that didn't. It was off by 78 K (16%; +58 K) in 18 lowest reported temperatures of growth, against 47 K for guessing, and by 267 K (50%; +255 K) in 8 of decomposition, or 126 K (24%; +37 K) with graphite, against 86 K. Temperatures outside 50 to 650 °C count as those ends, and without graphite 9 of the 15 precursors didn't decompose below 650 °C. Most of the processes that grew the metal burn the ligands of Ru, Rh or Ir, and none confirms the model's growth from a chloride, or of a silicide or an aluminide. The model also missed our pass mark on published processes for Co, Cu, Ni, Pt, W and four nitrides, with no silicide or aluminide among them. They were listed beforehand, but the model was then changed after runs on closely related cycles, and a few weren't calculated. In rev-vdW-DF2 it grew the metal in 13 of 15 that did (7 if every adsorbate crowds every other, and 4 in RPBE), though two of those were only a Cu precursor's own decomposition. The count stayed at 13 until more of nitrogen's steps were added, which made it 14, but that came after these results had been seen, so the gain is no test. It grew the metal in just 2 of 12 more that had been set aside as poorer tests. It grew a conducting nitride in 2 of 10 that did, and only from 450 °C. Of 28 that gave an oxide, another nitride or nothing, it wrongly grew the conductor in 11 (4 with that crowding), and nothing in 14. With O₂ or O₃ as the only co-reactant, all 12 processes of Co, Cu, Ni and W really gave oxides, but it gave the metal in 7. It was off by a mean 122 K (23% of the absolute temperature; +89 K with its sign) in 11 lowest reported temperatures of growth, most of all on the nitrides, against 79 K for guessing their median. In 11 temperatures of decomposition, many only bounds and none on Cu or Ni, it was off by 264 K (51%; +264 K), or 135 K (26%; +84 K) with graphite, against 66 K. Those figures count as 650 °C the 2 that didn't grow below that, and the 7 that didn't decompose (1 with graphite)."], "members": [{"member": "Al(C2H5)3", "note": "Any metal from the precursor by itself grows at this compound face's rates, though it would soon cover the face, so such growth may be false. The precursor's carbon has no sink in the model's main runs, so any that stays shuts the face, and limits the growth by assumption. A lack of deposition by the precursor alone, or a window's upper end, is therefore no sign that it's stable. In the other limit, if its carbon can also become graphite with no barrier, which may be too easy, the precursor alone first goes on depositing at 225 °C in rev-vdW-DF2. Only bare C atoms and chains become graphite, so any other fragments can jam the face, and delay that by over 100 K.", "rev-vdW-DF2": 0.0, "r²SCAN+rVV10": 0.0, "optB88-vdW": 0.0, "RPBE": 0.0}, {"member": "Al(CH3)2Cl and then H2", "note": "Any metal from the precursor by itself grows at this compound face's rates, though it would soon cover the face, so such growth may be false. The precursor's carbon has no sink in the model's main runs, so any that stays shuts the face, and limits the growth by assumption. A lack of deposition by the precursor alone, or a window's upper end, is therefore no sign that it's stable. In the other limit, if its carbon can also become graphite with no barrier, which may be too easy, the precursor alone first goes on depositing at 225 °C in rev-vdW-DF2. Only bare C atoms and chains become graphite, so any other fragments can jam the face, and delay that by over 100 K. ", "rev-vdW-DF2": 0.0, "r²SCAN+rVV10": 0.0, "optB88-vdW": 0.0, "RPBE": 0.0}, {"member": "Al(CH3)3", "note": "Any metal from the precursor by itself grows at this compound face's rates, though it would soon cover the face, so such growth may be false. The precursor's carbon has no sink in the model's main runs, so any that stays shuts the face, and limits the growth by assumption. A lack of deposition by the precursor alone, or a window's upper end, is therefore no sign that it's stable. In the other limit, if its carbon can also become graphite with no barrier, which may be too easy, the precursor alone first goes on depositing at 225 °C in rev-vdW-DF2. Only bare C atoms and chains become graphite, so any other fragments can jam the face, and delay that by over 100 K.", "rev-vdW-DF2": 0.0, "r²SCAN+rVV10": 0.0, "optB88-vdW": 0.0, "RPBE": 0.0}, {"member": "Al(CH3)3 and then H2", "note": "Any metal from the precursor by itself grows at this compound face's rates, though it would soon cover the face, so such growth may be false. The precursor's carbon has no sink in the model's main runs, so any that stays shuts the face, and limits the growth by assumption. A lack of deposition by the precursor alone, or a window's upper end, is therefore no sign that it's stable. In the other limit, if its carbon can also become graphite with no barrier, which may be too easy, the precursor alone first goes on depositing at 225 °C in rev-vdW-DF2. Only bare C atoms and chains become graphite, so any other fragments can jam the face, and delay that by over 100 K. ", "rev-vdW-DF2": 0.0, "r²SCAN+rVV10": 0.0, "optB88-vdW": 0.0, "RPBE": 0.0}, {"member": "Al(CH3CH(CH2)CH3)3", "note": "Any metal from the precursor by itself grows at this compound face's rates, though it would soon cover the face, so such growth may be false. The precursor's carbon has no sink in the model's main runs, so any that stays shuts the face, and limits the growth by assumption. A lack of deposition by the precursor alone, or a window's upper end, is therefore no sign that it's stable. In the other limit, if its carbon can also become graphite with no barrier, which may be too easy, the precursor alone first goes on depositing at 225 °C in rev-vdW-DF2. Only bare C atoms and chains become graphite, so any other fragments can jam the face, and delay that by over 100 K.", "rev-vdW-DF2": 0.0, "r²SCAN+rVV10": 0.0, "optB88-vdW": 0.0, "RPBE": 0.0}, {"member": "Al(N(CH3)2)3 and then H2", "note": "Any metal from the precursor by itself grows at this compound face's rates, though it would soon cover the face, so such growth may be false. The precursor's carbon has no sink in the model's main runs, so any that stays shuts the face, and limits the growth by assumption. A lack of deposition by the precursor alone, or a window's upper end, is therefore no sign that it's stable. In the other limit, if its carbon can also become graphite with no barrier, which may be too easy, the precursor alone first goes on depositing at 225 °C in rev-vdW-DF2. Only bare C atoms and chains become graphite, so any other fragments can jam the face, and delay that by over 100 K. At 350 °C in rev-vdW-DF2 the cycles don't settle, but swing, and their mean is given. Such swings need the model's uniform layer, and may not be real.", "rev-vdW-DF2": 0.0, "r²SCAN+rVV10": 0.0, "optB88-vdW": 0.0, "RPBE": 0.0}, {"member": "AlCl3 and then H2", "note": "Any metal from the precursor by itself grows at this compound face's rates, though it would soon cover the face, so such growth may be false. The precursor's carbon has no sink in the model's main runs, so any that stays shuts the face, and limits the growth by assumption. A lack of deposition by the precursor alone, or a window's upper end, is therefore no sign that it's stable. In the other limit, if its carbon can also become graphite with no barrier, which may be too easy, the precursor alone first goes on depositing at 225 °C in rev-vdW-DF2. Only bare C atoms and chains become graphite, so any other fragments can jam the face, and delay that by over 100 K. Growth counts as self-limited at 375 °C in rev-vdW-DF2, though it's unlimited at a lower temperature. Only thresholds tell the two apart, so it may still rise in step with the dose.", "rev-vdW-DF2": 0.0, "r²SCAN+rVV10": 50.0, "optB88-vdW": 0.0, "RPBE": 0.0}, {"member": "AlH(CH3)2", "note": "Any metal from the precursor by itself grows at this compound face's rates, though it would soon cover the face, so such growth may be false. The precursor's carbon has no sink in the model's main runs, so any that stays shuts the face, and limits the growth by assumption. A lack of deposition by the precursor alone, or a window's upper end, is therefore no sign that it's stable. In the other limit, if its carbon can also become graphite with no barrier, which may be too easy, the precursor alone first goes on depositing at 225 °C in rev-vdW-DF2. Only bare C atoms and chains become graphite, so any other fragments can jam the face, and delay that by over 100 K. Near or below the simulated amounts of Al(CH3)*, DFT's layers rebuild the face or react, so their saturation is unsure, and a real face may go on reacting.", "rev-vdW-DF2": 0.0, "r²SCAN+rVV10": 0.0, "optB88-vdW": 0.0, "RPBE": 0.0}, {"member": "AlH3(N(CH3)3)", "note": "Any metal from the precursor by itself grows at this compound face's rates, though it would soon cover the face, so such growth may be false. The precursor's carbon has no sink in the model's main runs, so any that stays shuts the face, and limits the growth by assumption. A lack of deposition by the precursor alone, or a window's upper end, is therefore no sign that it's stable. In the other limit, if its carbon can also become graphite with no barrier, which may be too easy, the precursor alone first goes on depositing at 225 °C in rev-vdW-DF2. Only bare C atoms and chains become graphite, so any other fragments can jam the face, and delay that by over 100 K. In rev-vdW-DF2 at 300 to 400 °C a dose converts or removes nearly all of the main solid in the one layer within reach, so with a deeper reach it might go on.", "rev-vdW-DF2": 0.0, "r²SCAN+rVV10": 0.0, "optB88-vdW": 0.0, "RPBE": 0.0}, {"member": "AlI3 and then H2", "note": "Any metal from the precursor by itself grows at this compound face's rates, though it would soon cover the face, so such growth may be false. The precursor's carbon has no sink in the model's main runs, so any that stays shuts the face, and limits the growth by assumption. A lack of deposition by the precursor alone, or a window's upper end, is therefore no sign that it's stable. In the other limit, if its carbon can also become graphite with no barrier, which may be too easy, the precursor alone first goes on depositing at 225 °C in rev-vdW-DF2. Only bare C atoms and chains become graphite, so any other fragments can jam the face, and delay that by over 100 K. Growth counts as self-limited at 375 °C in rev-vdW-DF2, though it's unlimited at a lower temperature. Only thresholds tell the two apart, so it may still rise in step with the dose. In rev-vdW-DF2 at 325 to 400 °C a dose converts or removes nearly all of the main solid in the one layer within reach, so with a deeper reach it might go on.", "rev-vdW-DF2": 0.0, "r²SCAN+rVV10": 25.0, "optB88-vdW": 0.0, "RPBE": 0.0}], "agreement": {"margin": 25.0, "all methods but RPBE": {"on_each_member's_sign": {"agree": 0, "disagree": 0, "too_close_to_tell": 10}, "on_each_pair's_order": {"agree": 0, "disagree": 0, "too_close_to_tell": 45}}, "all methods": {"on_each_member's_sign": {"agree": 0, "disagree": 0, "too_close_to_tell": 10}, "on_each_pair's_order": {"agree": 0, "disagree": 0, "too_close_to_tell": 45}}, "r²SCAN+rVV10 against rev-vdW-DF2": {"on_each_member's_sign": {"agree": 0, "disagree": 0, "too_close_to_tell": 10}, "on_each_pair's_order": {"agree": 0, "disagree": 0, "too_close_to_tell": 45}, "mean_difference": 7.5, "mean_absolute_difference_as_percent_of_the_mean_size": null, "mean_absolute_difference_in_changes_between_members_as_percent_of_their_mean_size": null}, "optB88-vdW against rev-vdW-DF2": {"on_each_member's_sign": {"agree": 0, "disagree": 0, "too_close_to_tell": 10}, "on_each_pair's_order": {"agree": 0, "disagree": 0, "too_close_to_tell": 45}, "mean_difference": 0.0, "mean_absolute_difference_as_percent_of_the_mean_size": null, "mean_absolute_difference_in_changes_between_members_as_percent_of_their_mean_size": null}, "RPBE against rev-vdW-DF2": {"on_each_member's_sign": {"agree": 0, "disagree": 0, "too_close_to_tell": 10}, "on_each_pair's_order": {"agree": 0, "disagree": 0, "too_close_to_tell": 45}, "mean_difference": 0.0, "mean_absolute_difference_as_percent_of_the_mean_size": null, "mean_absolute_difference_in_changes_between_members_as_percent_of_their_mean_size": null}}}]}